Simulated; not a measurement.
{"series": "Adsorption of the radicals CH3, NH2, OH and F on bare amorphous HfO₂", "what_changes": "the element", "about": "These values are gathered from the members' own records, and the series may have further members that aren't given here. A pair of members is compared in the methods that have both. The methods disagree on it if two put it in opposite orders, each by more than any stated margin, and it's otherwise too close to tell if one is within that margin. Signs are counted likewise. A percentage is null where the mean size is within the margin. Agreement between methods doesn't show that they're right.", "quantities": [{"quantity": "adsorption energy, in eV", "methods_and_checks": ["Plane-wave PAW DFT, with one adsorbate in a periodic slab's cell. A learned potential proposed the poses, r²SCAN+rVV10 relaxed the best, and the other functionals took its lowest structure, which they relaxed again on metals and left as it was elsewhere, so another form may be lower in them. Each value is for the lowest structure found in which the adsorbate stays whole, counted from the clean slab and the free adsorbate, and is negative for binding. A member that reacted in every start, or in effect in its lowest structure, is missing. Reactions weren't searched for and no barrier was calculated, so a member with no remark on a lower product may be only metastable too. Members can also differ in their cell, as each one's coverage shows, and unlike surfaces in their slab's thickness and in how fully they're ended."], "members": [{"member": "NH2", "note": "0.8 per nm²; N bonded to the surface's Hf at 2.24 Å; its class is unchecked against measurements", "r²SCAN+rVV10": -1.8, "rev-vdW-DF2": -1.78, "RPBE-D3": -1.6, "HSE06-D3": -1.67, "ωB97M-V": -1.67}, {"member": "OH", "note": "0.8 per nm²; O bonded to the surface's Hf at 1.92 Å; its class is unchecked against measurements", "r²SCAN+rVV10": -2.06, "rev-vdW-DF2": -2.16, "RPBE-D3": -1.83, "HSE06-D3": -1.81, "ωB97M-V": -1.71}, {"member": "F", "note": "0.8 per nm²; F bonded to the surface's Hf at 1.91 Å; its class is unchecked against measurements", "r²SCAN+rVV10": -3.41, "rev-vdW-DF2": -3.37, "RPBE-D3": -3.04, "HSE06-D3": -3.15, "ωB97M-V": -3.14}], "agreement": {"margin": 0.05, "all methods": {"on_each_member's_sign": {"agree": 3, "disagree": 0}, "on_each_pair's_order": {"agree": 2, "disagree": 0, "too_close_to_tell": 1}}, "rev-vdW-DF2 against r²SCAN+rVV10": {"on_each_member's_sign": {"agree": 3, "disagree": 0}, "on_each_pair's_order": {"agree": 3, "disagree": 0}, "mean_difference": -0.0133, "mean_absolute_difference_as_percent_of_the_mean_size": 2.2, "mean_absolute_difference_in_changes_between_members_as_percent_of_their_mean_size": 8.7}, "RPBE-D3 against r²SCAN+rVV10": {"on_each_member's_sign": {"agree": 3, "disagree": 0}, "on_each_pair's_order": {"agree": 3, "disagree": 0}, "mean_difference": 0.267, "mean_absolute_difference_as_percent_of_the_mean_size": 11.0, "mean_absolute_difference_in_changes_between_members_as_percent_of_their_mean_size": 10.6}, "HSE06-D3 against r²SCAN+rVV10": {"on_each_member's_sign": {"agree": 3, "disagree": 0}, "on_each_pair's_order": {"agree": 3, "disagree": 0}, "mean_difference": 0.213, "mean_absolute_difference_as_percent_of_the_mean_size": 8.8, "mean_absolute_difference_in_changes_between_members_as_percent_of_their_mean_size": 8.1}, "ωB97M-V against r²SCAN+rVV10": {"on_each_member's_sign": {"agree": 3, "disagree": 0}, "on_each_pair's_order": {"agree": 2, "disagree": 0, "too_close_to_tell": 1}, "mean_difference": 0.25, "mean_absolute_difference_as_percent_of_the_mean_size": 10.3, "mean_absolute_difference_in_changes_between_members_as_percent_of_their_mean_size": 13.7}}}]}